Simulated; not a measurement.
{"formula": "CdHf(BO3)2", "space_group": "R-3", "property": "band gap", "method": {"name": "HSE06, without phonons or spin–orbit coupling, but for the values that name the coupling", "program": "dft", "known_error": "In our tests on crystals other than halides to which it gave 4 to 6 eV, HSE06 missed 14 measured band gaps by 0.4 eV on average, nearly always too narrow, and 28 edges of absorption by as much, either way."}, "notes": ["The change that spin–orbit coupling makes to the gap is from HSE06 made self-consistent with it.", "Coordinates of k are in the reciprocal axes of the conventional cell."], "structure": {"cell": {"a": 4.899, "c": 15.693}, "sites": [["Cd", "3a", 0, 0, 0], ["Hf", "3b", 0, 0, 0.5], ["B", "6c", 0, 0, 0.2455], ["O", "18f", 0.0291, 0.2942, 0.2451]], "relaxed_in": "r²SCAN", "starting_structure": "a guess, made by putting other elements into another crystal's structure, and relaxing or resizing it with learned potentials"}, "values": {"band_gap_eV": 5.72, "gap_type": "indirect", "valence_top_at": "zone-boundary point k = (0.5, 0, 0.5)", "conduction_bottom_at": "Γ", "least_direct_gap_eV": 6.31, "least_direct_gap_at": "Γ", "band_gap_with_spin_orbit_eV": 5.71, "least_direct_gap_with_spin_orbit_eV": 6.29}, "ground_state": {"method": "r²SCAN", "program": "dft", "energy_above_hull_meV_per_atom": 0, "band_gap_eV": 4.57, "band_gap_with_spin_orbit_eV": 4.56, "magnetic_order": "none"}, "run_times": {"this_property": ["HSE06 single point (10 atoms, 4×4×4 k-mesh): 8 s on 16 vCPUs (AMD EPYC).", "HSE06 single point with band energies (10 atoms, 50 k-points, bands at 1 k-point): 7 s on 16 vCPUs (AMD EPYC).", "HSE06+SOC single point with band energies (10 atoms, 50 k-points, bands at 1 k-point): 30 s on 16 vCPUs (AMD EPYC).", "Together these used 12 vCPU-minutes."]}}